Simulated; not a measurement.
{"formula": "Ba6Sc2W3O18", "space_group": "R-3m", "property": "lattice thermal conductivity", "of": {"temperature_K": 300}, "method": {"name": "the phonons' Boltzmann equation with three-phonon, four-phonon and isotope scattering, and wave-like tunnelling between branches, on forces from r²SCAN", "program": "The DFT code, phono3py 4.13 and FourPhonon 1.3, with our own scripts for the force constants", "known_error": "In our test of r²SCAN near 300 K on 44 crystals that are bonded in three dimensions, it lay typically 13% above single crystals' measured values and 50% above polycrystals', and one in ten was off by a factor of 2."}, "notes": ["The crystal is taken as perfectly ordered, and any mixing of its elements on one kind of site, as in a solid solution, would usually lower the conductivity, and greatly if their masses differ widely.", "The conductivity is a mean over directions, for the perfect lattice as it is at 0 K, whether or not that survives to this temperature.", "The force constants were fitted to the forces in 50 randomly displaced supercells, with Born charges found by perturbation theory with r²SCAN.", "The strongest bonds set the cubic forces' share, which says little of a loosely held atom.", "The carriers' medians are weighted by the heat that each mode carries, and that of the free path needn't be the product of the other two. These medians follow whichever modes still carry the heat, so more scattering can raise them.", "Branches are counted from the lowest at each wavevector.", "The phonons' mesh has 243 wavevectors, and a listed mode's share of the heat is that of all its equivalent wavevectors together. The modes nearest Γ also stand for the longer waves that the mesh misses, so their shares, and those of the lowest frequencies, depend on the mesh.", "Tunnelling between branches is in the conductivity, and is left out of the shares of the heat and of the medians.", "An element's sites are numbered in the order in which the structure lists them.", "Wavevectors q are in the reciprocal axes of the conventional cell.", "The values leave out spin–orbit coupling.", "The remaining notes are on the crystal's structure and ground state.", "In a wide-gap oxide of Ti, V, Nb, Ta, Mo or W, the gap in r²SCAN is typically 0 to 15% below the measured edge of absorption, by our tests."], "structure": {"cell": {"a": 5.783, "c": 42.247}, "sites": [["Ba", "6c", 0, 0, 0.0858], ["Ba", "6c", 0, 0, 0.1883], ["Ba", "6c", 0, 0, 0.3627], ["Sc", "6c", 0, 0, 0.2752], ["W", "3a", 0, 0, 0], ["W", "6c", 0, 0, 0.4477], ["O", "18h", 0.1581, 0.8419, 0.9738], ["O", "18h", 0.1593, 0.8407, 0.4169], ["O", "18h", 0.1588, 0.8412, 0.5309]], "relaxed_in": "r²SCAN", "starting_structure": "a guess, made by putting other elements into another crystal's structure, and relaxing or resizing it with learned potentials"}, "values": {"conductivity_W_per_m_K": 3.4, "conductivity_by_axis_W_per_m_K": {"a": 3.7, "b": 3.7, "c": 2.8}, "isotopically_pure_conductivity_W_per_m_K": 3.4, "conductivity_in_100_nm_grains_W_per_m_K": 2.6, "conductivity_by_axis_within_one_100_nm_grain_W_per_m_K": {"a": 2.9, "b": 2.9, "c": 2.0}, "frequency_below_which_heat_is_carried_in_100_nm_grains_cm-1": {"50%": 72, "90%": 310}, "percent_of_heat_by_the_lowest_three_branches_in_100_nm_grains": 40, "lattice_thermal_diffusivity_mm2_per_s": 1.4, "isochoric_heat_capacity_MJ_per_m3_K": 2.37, "heat_carriers": {"median_free_path_nm": 29, "median_speed_km_per_s": 2.7, "median_lifetime_ps": 11, "percent_of_heat_capacity_that_carries_half_the_heat": 0.7}, "frequency_below_which_heat_is_carried_cm-1": {"50%": 55, "90%": 256}, "percent_of_heat_by_frequency_cm-1": {"0 to 50": 45, "50 to 100": 32, "100 to 150": 5, "150 to 200": 5, "200 to 250": 2, "250 to 300": 2, "300 to 350": 3, "over 350": 5}, "percent_of_heat_by_branch": {"1": 16, "2": 19, "3": 17, "4": 7, "5": 7, "6": 4, "7 to 87": 31}, "modes_that_carry_the_most_heat": [{"branch": 3, "at": "q = (1/9, 0, 0)", "equivalent_wavevectors": 6, "frequency_cm-1": 43, "speed_km_per_s": 5.5, "lifetime_ps": 22, "percent_of_heat": 9.3}, {"branch": 2, "at": "q = (1/9, 0, 0)", "equivalent_wavevectors": 6, "frequency_cm-1": 24, "speed_km_per_s": 3.2, "lifetime_ps": 36, "percent_of_heat": 5.2}, {"branch": 3, "at": "q = (0, 0, 1)", "equivalent_wavevectors": 2, "frequency_cm-1": 41, "speed_km_per_s": 4.8, "lifetime_ps": 28, "percent_of_heat": 4.0}, {"branch": 5, "at": "q = (0, 1/9, 1)", "equivalent_wavevectors": 6, "frequency_cm-1": 58, "speed_km_per_s": 4.7, "lifetime_ps": 13, "percent_of_heat": 3.9}, {"branch": 1, "at": "q = (1/9, 0, 0)", "equivalent_wavevectors": 6, "frequency_cm-1": 22, "speed_km_per_s": 3.1, "lifetime_ps": 26, "percent_of_heat": 3.5}, {"branch": 2, "at": "q = (1/9, 0, 1)", "equivalent_wavevectors": 6, "frequency_cm-1": 36, "speed_km_per_s": 3.2, "lifetime_ps": 21, "percent_of_heat": 2.9}, {"branch": 2, "at": "q = (0, 1/9, 1)", "equivalent_wavevectors": 6, "frequency_cm-1": 34, "speed_km_per_s": 2.8, "lifetime_ps": 27, "percent_of_heat": 2.9}, {"branch": 1, "at": "q = (1/9, 0, 1)", "equivalent_wavevectors": 6, "frequency_cm-1": 34, "speed_km_per_s": 2.7, "lifetime_ps": 27, "percent_of_heat": 2.8}], "heat_capacity_weighted_anharmonic_linewidth_percent_of_frequency": 2.1, "cubic_forces_at_classical_thermal_displacements_percent_of_harmonic": 16, "four_phonon_percent_of_heat_carrying_phonons_scattering": 7, "tunnelling_percent_of_conductivity": 14}, "ground_state": {"method": "r²SCAN", "program": "dft", "energy_above_hull_meV_per_atom": 0, "magnetic_order": "none"}, "notes_on_the_results": {"notes": ["The conductivity would be 7% higher without four-phonon scattering, and 1% lower in the relaxation-time approximation.", "Our own correction for the longest sound waves, which phono3py's mesh samples poorly, gives 14% of the conductivity.", "The grains' walls are taken to scatter every phonon. The conductivity in grains includes 0.48 W/(m K) of tunnelling, which was calculated again with the walls' scattering added to the modes' widths. The values by axis within one grain include tunnelling.", "Tunnelling isn't calculated again for the mean values without four-phonon scattering and with one isotope of each element, but is held at 0.48 W/(m K).", "By the fitted force constants, the lowest optical mode at Γ is 62 cm⁻¹, moving the atoms mostly perpendicular to c, with 51% of its kinetic energy on Ba (36% on Ba1), 30% on W (30% on W2) and 13% on O; and the lowest mode of the waves that double the cell, at q = (0, 0, 3/2), is 30 cm⁻¹, moving the atoms mostly perpendicular to c, with 44% of its kinetic energy on Ba (27% on Ba3 and 16% on Ba1), 31% on W (16% on W1 and 14% on W2) and 19% on O. Under 40 cm⁻¹ the fit can be off by tens of cm⁻¹, and can hide a weak instability. A mode can be low because its atoms are heavy, so these shares needn't show which atom is held most loosely.", "A separate calculation of its harmonic spectrum, by frozen waves, found no imaginary mode at its own wavevectors."]}, "run_times": {"this_property": ["Drawing of randomly displaced supercells: 2 s on 4 vCPUs (AMD EPYC).", "r²SCAN single point, 54 runs: from 11 s (87 atoms, 4 k-points) to 47 s (145 atoms, 6 k-points) on 16 vCPUs (AMD EPYC), summing to 19 min.", "r²SCAN DFPT permittivity and Born charges with their ground state (29 atoms, 32 k-points, further k-points of its own for the field's response): 36 s on 16 vCPUs (AMD EPYC).", "phono3py and FourPhonon, phonon Boltzmann transport with three-phonon scattering and randomly sampled four-phonon processes, after a fit of force constants to given forces (29 atoms, 243 three-phonon q-points): 11 min on 16 vCPUs (AMD EPYC).", "Together these used 8.0 vCPU-hours."]}}